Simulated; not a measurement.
{"property": "segregation of a dopant, solute or vacancy to a planar fault", "host": "RuAl", "host_structure": "B2", "fault": "antiphase boundary on (1 1 2), with a shift of 1/2[1 1 -1]", "guest": "Ni on a site of Al", "series": ["Guests on sites of Al at the antiphase boundary on (1 1 2), with a shift of 1/2[1 1 -1] in B2 RuAl"], "definition": "A segregation energy is that of the cell with the guest at a site, less that with it at the reference, 11.6 Å from the fault's middle. A negative one means that the fault binds the guest. As the clean fault relaxed, its two sides moved 0.5 Å sideways from the ideal structure's.", "method": "r²SCAN, with plane waves and PAW, in a fixed periodic cell of 160 sites, in which the faults lie 24 Å apart and the guest 8.4 Å from its images. The learned potential PET-MAD, which knows no charge, relaxed 15 starts, with the guest or its neighbours pushed off each site. r²SCAN relaxed every atom, from each ideal site and from a form off it, keeping each start's symmetry. The plane waves faded out smoothly about a cutoff of 480 eV, with Gaussian smearing of 0.2 eV, and energies are taken to zero width. It was relaxed on 3×3×1 k-points, and its energy is on 9×7×2. The DFT code's search for lower electronic states ran on each final structure, on the coarser mesh, and included magnetic ones. PBEsol and RPBE repeated the main sites as single points on r²SCAN's structures, at 360 and 360 eV. The structures were scaled by 0.998 for PBEsol and 1.013 for RPBE, which brings the pure host to that functional's own volume. There is no spin–orbit coupling, and no vibration or temperature. Neighbours are listed out to 3.15 Å, or to 1.22 times the nearest one's distance if that is more.", "known_errors": "These segregation energies haven't been checked against measurements. Wider or longer cells, or denser k-meshes, moved the energies of ten substitutional solutes in nonmagnetic elemental metals by 0.005 eV (5%) on average, and at most by 0.02. Larger cells weren't tried in compounds. A search with three times the starts and no symmetry changed one of 13 cases drawn at random, none of them an interstitial, by over 0.01 eV. That was Ni in TiN, by 0.06, which can leave its site in several directions. A metal's expansion is an estimate, corrected by the finer mesh's stress and a guessed stiffness, and can differ by 0.05 Å from its relaxed structure's.", "segregation_energy_on_the_site_nearest_the_fault's_middle_eV": {"r2SCAN": -0.752, "PBEsol": -0.752, "RPBE": -0.686}, "agreement": "The methods agree on the sign. They span 0.066, or 9% of their mean size.", "sites": [{"height_ang": -0.69, "segregation_energy_eV": {"r2SCAN": -0.752, "PBEsol": -0.752, "RPBE": -0.686}, "r2SCAN": {"without_the_guest": {"neighbours_ang": "1 Ru at 2.486, 2 Ru at 2.511, 1 Ru at 2.580, 1 Ru at 2.591, 2 Al at 2.611, 1 Ru at 2.814, 3 Al at 2.938, 1 Al at 2.968", "bader_charge_e": 1.97}, "neighbours_ang": "2 Al at 2.448, 1 Ru at 2.527, 2 Ru at 2.575, 1 Ru at 2.581, 1 Ru at 2.635, 1 Al at 2.643, 1 Ru at 2.798, 2 Ru at 3.055, 2 Al at 3.108, 1 Al at 3.135", "move_off_the_site_ang": 0.3, "bader_charge_e": -0.53, "segregation_on_the_coarser_mesh_eV": -0.782}}, {"height_ang": -1.89, "segregation_energy_eV": {"r2SCAN": -0.198, "PBEsol": -0.26, "RPBE": -0.23}, "r2SCAN": {"without_the_guest": {"neighbours_ang": "2 Ru at 2.516, 1 Ru at 2.557, 1 Ru at 2.589, 1 Ru at 2.594, 2 Ru at 2.650, 1 Al at 2.876, 1 Ru at 2.903, 2 Al at 2.937, 1 Al at 2.968, 2 Al at 3.023", "bader_charge_e": 2.05}, "neighbours_ang": "3 Ru at 2.555, 1 Ru at 2.563, 2 Ru at 2.603, 1 Ru at 2.666, 1 Ru at 2.678, 1 Al at 2.685, 2 Al at 2.794, 1 Al at 3.079", "move_off_the_site_ang": 0.26, "bader_charge_e": -0.1, "segregation_on_the_coarser_mesh_eV": -0.241}}, {"height_ang": -3.09, "segregation_energy_eV": {"r2SCAN": 0.129}, "r2SCAN": {"without_the_guest": {"neighbours_ang": "1 Ru at 2.551, 2 Ru at 2.568, 1 Ru at 2.580, 1 Ru at 2.589, 1 Ru at 2.643, 2 Ru at 2.648, 1 Al at 2.940, 1 Al at 2.945, 2 Al at 2.952, 2 Al at 3.023", "bader_charge_e": 2.1}, "neighbours_ang": "1 Ru at 2.529, 2 Ru at 2.535, 1 Ru at 2.545, 1 Ru at 2.568, 1 Ru at 2.582, 2 Ru at 2.621, 1 Al at 2.901, 2 Al at 2.966, 1 Al at 2.977, 2 Al at 3.013", "move_off_the_site_ang": 0.03, "bader_charge_e": 0.05, "segregation_on_the_coarser_mesh_eV": 0.09}}, {"height_ang": -10.35, "segregation_energy_eV": {"r2SCAN": -0.015}, "r2SCAN": {"without_the_guest": {"neighbours_ang": "8 Ru at 2.583, 3 Al at 2.982, 3 Al at 2.985", "bader_charge_e": 2.12}, "neighbours_ang": "7 Ru at 2.545, 1 Ru at 2.548, 2 Al at 2.982, 4 Al at 2.990", "move_off_the_site_ang": 0.0, "bader_charge_e": 0.06, "segregation_on_the_coarser_mesh_eV": -0.025}}, {"height_ang": -11.57, "role": "the reference", "stands_at_eV": 0.0, "r2SCAN": {"without_the_guest": {"neighbours_ang": "8 Ru at 2.583, 5 Al at 2.982, 1 Al at 2.985", "bader_charge_e": 2.12}, "neighbours_ang": "8 Ru at 2.546, 2 Al at 2.981, 4 Al at 2.990", "move_off_the_site_ang": 0.0, "bader_charge_e": 0.06}}], "relaxation_volume_at_the_reference_from_the_cell's_pressure_r2SCAN_ang3": -2.4, "clean_fault_r2SCAN": {"energy_mJ_per_m2": 942, "expansion_along_the_normal_ang": 0.1, "volume_for_each_site_ang3": 13.33}, "perfect_crystal_r2SCAN": {"space_group": "Pm-3m (221)", "unstrained_cell_to_which_the_indices_refer": {"a_ang": 2.983, "b_ang": 2.983, "c_ang": 2.983, "alpha": 90.0, "beta": 90.0, "gamma": 90.0}, "bulk_modulus_at_fixed_shape_and_sites_GPa": 220}, "structures_r2SCAN": {"about": "The atoms are those nearest the guest, in Å from it, with z along the fault's normal.", "cell_ang": [[8.438, 0.0, 0.0], [0.0, 10.334, 0.0], [0.0, -1.344, 24.459]], "at_a_height_of_-0.69_ang": ["Ni 0.000 0.000 0.000", "Al 2.042 0.634 1.192", "Al -2.042 0.634 1.192", "Ru 0.000 -2.518 -0.213", "Ru 2.068 -0.853 -1.275", "Ru -2.068 -0.853 -1.275", "Ru 0.000 2.577 -0.130", "Ru 0.000 0.916 -2.471", "Al 0.000 -1.037 2.431", "Ru 0.000 1.573 2.314", "Ru 2.093 -1.939 1.092", "Ru -2.093 -1.939 1.092", "Al 2.123 1.744 -1.453", "Al -2.123 1.744 -1.453", "Al 0.000 -1.639 -2.673", "Ru 2.104 3.182 1.132", "Ru -2.104 3.182 1.132", "Ru 2.108 -0.261 3.548", "Ru -2.108 -0.261 3.548", "Al 4.219 0.064 -0.249", "Ru 0.000 -3.624 2.221", "Al 2.115 -3.431 -1.479", "Al -2.115 -3.431 -1.479", "Al 2.103 0.102 -3.820", "Al -2.103 0.102 -3.820", "Al 0.000 3.531 -2.649"], "at_the_reference": ["Ni 0.000 0.000 0.000", "Ru 0.000 2.544 0.000", "Ru 0.000 -0.850 2.399", "Ru -2.080 0.848 1.199", "Ru 0.000 -2.546 0.002", "Ru 2.080 0.848 1.199", "Ru 0.000 0.850 -2.401", "Ru -2.080 -0.847 -1.201", "Ru 2.080 -0.847 -1.201", "Al 0.000 1.721 2.433", "Al 0.000 -1.723 -2.432", "Al -2.116 -1.726 1.216", "Al 2.115 -1.726 1.216", "Al -2.115 1.727 -1.219", "Al 2.115 1.727 -1.219", "Al -2.107 0.001 3.643", "Al 2.107 0.001 3.643", "Al -2.106 3.439 1.212", "Al 0.000 3.441 -2.428", "Al -2.105 -3.438 -1.215", "Al 2.106 3.439 1.212", "Al 2.105 -3.438 -1.215", "Al -2.107 0.002 -3.647", "Al 2.107 0.002 -3.647", "Al 0.000 -3.442 2.429", "Al -4.219 -0.002 -0.001"]}, "run_times": ["r²SCAN relaxation of the perfect crystal, in the DFT code (2 atoms): 15 s on 8 vCPUs (AMD EPYC).", "a search of a boundary's structures on the learned potential PET-MAD (40 atoms): 31 s on 16 vCPUs (Intel Xeon).", "r²SCAN relaxation of a fault, with single points of it and of the perfect crystal, in the DFT code (40 atoms): 887 s on 16 vCPUs (AMD EPYC).", "a search of a guest's sites and forms on the learned potential PET-MAD (160 atoms): 44 s on 16 vCPUs (Intel Xeon).", "r²SCAN runs of the wide cell without a guest, in the DFT code, 2 runs (160 atoms): 278 to 313 s each on 16 vCPUs (AMD EPYC, Intel Xeon 6975P-C).", "r²SCAN relaxation and single point of a guest at one site, in the DFT code, 7 runs (160 atoms): 1,952 to 6,593 s each on 16 vCPUs (AMD EPYC 9755, Intel Xeon, Intel Xeon 6975P-C, Intel Xeon Platinum 8259CL, Intel Xeon Platinum 8488C).", "r²SCAN relaxation and single point of a guest at one site, in the DFT code, 2 runs (160 atoms): 884 to 1,900 s each on 32 vCPUs (AMD EPYC, Intel Xeon).", "r²SCAN relaxation and single point of a guest at one site, in the DFT code (160 atoms): 66 s on one H100.", "PBEsol search for the perfect crystal's volume, in the DFT code (2 atoms): 6 s on 8 vCPUs (AMD EPYC).", "PBEsol single points on r²SCAN's structures, in the DFT code, 3 runs (160 atoms): 402 to 1,126 s each on 16 vCPUs (AMD EPYC, Intel Xeon 6975P-C).", "RPBE search for the perfect crystal's volume, in the DFT code (2 atoms): 9 s on 8 vCPUs (AMD EPYC).", "RPBE single points on r²SCAN's structures, in the DFT code, 3 runs (160 atoms): 518 to 1,011 s each on 16 vCPUs (AMD EPYC, Intel Xeon 6975P-C)."]}